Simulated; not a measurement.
{"material": "P6₃/mmc Ti₃Al(0001) on R-3c TeO₃(0001)", "family": "metals on semiconductors and insulators", "design": {"substrate": "TeO3", "film": "Ti3Al", "fit": 1}, "method": "One abrupt interface between two stoichiometric slabs in vacuum, at 0 K, with the film strained to the substrate. Indices are on the axes of each space group's standard setting. Each crystal was relaxed beforehand in r²SCAN+rVV10 in VASP. The learned potential PET-MAD ranked its faces and endings, and with D3 chose the arrangement, and but for magnetic metals and some other magnets set the film's thinning and inner displacements and each slab's far face, which DFT holds as they are. r²SCAN+rVV10 in our DFT code (PAW, 480 eV, dipole correction) relaxed up to 6 Å on each side of the interface, and the same atoms of each slab alone, for up to three pairs of endings. The values are those of the pair with the highest work of separation less the cost of its two cuts, which is the potential's less what the bare slabs gain in DFT. Band edges are those of the unstrained bulk crystals in HSE06, plus any spin–orbit shift from r²SCAN in VASP, lined up by the atoms' potentials in each slab's middle, and followed to the interface along any field there.", "check_against_measurements": {"summary": "The barriers were compared with published measurements on 249 pairs, whatever face was measured and with a pair's two barriers related by its measured gap, and were 0.45 eV off for electrons and 0.53 for holes (root mean square), with the largest misses on wide gaps. Their differences between two substrates under one metal beat predicting none, though for electrons only narrowly without the gaps of over 5 eV, but those between two metals on one substrate didn't: they were 0.44 eV off against 0.38, though 70% of those measured at 0.2 eV or more had the right sign. The works were compared with those of 62 pairs, mostly from liquid drops on ceramics or glass and then raised by 28% (the median by which the solid metals' calculated surface energies exceed their liquids' measured surface tensions), and were 0.76 J/m² too high on average, most of all on nitrides, SiC and diamond, and their differences were worse than predicting none (1.04 against 0.54 J/m²). The dipole is unchecked. Where two metals' barriers were calculated to differ by 0.65 eV or more, the measured difference was typically a third of that, so a ranking of metals is the calculation's, and may not hold in real contacts. The 25 electron barriers that were calculated at 0.6 eV or less, with 1.5 eV or more for holes, were 0.5 eV too low on average. About a fifth of the library was added after this comparison: most of its magnets, ordered alloys and semimetals, every crystal of over 24 atoms, and those with Pr, Nd or a noble gas. Eleven electron barriers with those metals, seven of them Cr's, were then 0.77 eV off, or 0.43 without Cr on BN, which was 2.2 eV too low. Three more were stopped unfinished.", "properties": {"electron barrier": {"bar": "missed, with an error in a change of substrate of 0.63 eV, against a bar of 0.40 and 1.31 for predicting no change", "least_change_taken_as_resolved": "0.65 eV"}, "hole barrier": {"bar": "missed, with an error in a change of substrate of 0.80 eV, against a bar of 0.40 and 1.71 for predicting no change", "least_change_taken_as_resolved": "0.8 eV"}}, "failed": {"a barrier's change between two metals on one substrate": "an error of 0.44 eV, against a bar of 0.40 and 0.38 for predicting no change", "work of separation": "an error in a change of 1.04 J/m², against a bar of 0.45 and 0.54 for predicting no change"}}, "known_limit": "Against measurements of liquid metals on crystals with a gap, this method's works of separation did worse than predicting no change. They are those of ideal, clean faces, and can be many times the measured ones, above all on diamond, SiC and nitrides. Our DFT code often warns that a k-mesh, which is shifted off Γ, lacks the crystal's symmetry. For 107 bulk crystals with that warning, the HSE06 gaps were within 0.1 eV of VASP's. Its effect on the slabs is untested.", "warnings": ["Nothing tests how far the two crystals would react in time, or whether this interface could be grown. Other faces, endings or oxygen contents can give very different values."], "caution": "Some of these results are doubtful; see the notes after them.", "substrate": {"formula": "TeO3", "space_group": "R-3c", "lattice_lengths_A": [4.883, 4.883, 13.041], "face": "(0001)", "cells_in_the_ending": 2, "outer_planes_before_relaxing": "O₃, Te₂ at 1.1 Å, O₆ at 2.2 Å", "on_the_relaxed_bare_face": "each element's outermost atom lies at a depth of 0.0 Å for O and 1.1 Å for Te", "hse06_gap_eV": 3.15, "r2scan_rvv10_gap_without_spin_orbit_coupling_eV": 2.13, "spin_orbit_coupling_included": true, "bare_ionisation_energy_eV": 9.85, "bare_electron_affinity_eV": 6.7}, "film": {"formula": "Ti3Al", "space_group": "P6_3/mmc", "lattice_lengths_A": [5.74, 5.74, 4.624], "face": "(0001)", "cells_in_the_ending": 1, "outer_planes_before_relaxing": "Ti₃Al, Ti₃Al at 2.3 Å", "on_the_relaxed_bare_face": "each element's outermost atom lies at a depth of 0.0 Å for Al and 0.1 Å for Ti", "note": "The lattice lengths are the unstrained crystal's, and the bare levels the strained film's.", "bare_work_function_eV": 4.39}, "fit": "3 cells of Ti₃Al(0001) on 4 of TeO₃(0001), with [01-10] along [11-20], in 82.6 Å² and 204 atoms; the film is strained by −1.8% and −1.8% in the plane and +1.0% along its normal", "values": {"electron_barrier_eV": 0.65, "hole_barrier_eV": 2.49, "work_of_separation_J_per_m2": 8.59, "shortest_distance_across_A": 1.63, "interface_dipole_eV": -2.97}, "standard_errors": {"electron_barrier_eV": 0.09, "hole_barrier_eV": 0.09, "interface_dipole_eV": 0.09}, "definitions": {"electron_barrier_eV": "The substrate's conduction edge less the Fermi level.", "hole_barrier_eV": "The Fermi level less the substrate's valence edge.", "work_of_separation_J_per_m2": "The energy to part the interface into two relaxed slabs, with the film still strained.", "shortest_distance_across_A": "The shortest distance between an atom of the substrate and one of the film.", "interface_dipole_eV": "How far joining raises the film's levels against the substrate's, from where a common vacuum level puts them.", "standard_errors": "Rough allowances for tied endings, a field in a slab, charge in r²SCAN's bands or a semimetal's gap on the k-mesh. They aren't statistical, and leave out the method's own error."}, "search": ["the learned potential PET-MAD, with D3's dispersion, relaxed 32 placings of 2 pairs of endings, and has a work of separation of 7.97 J/m² for this one", "TeO₃(0001) is made neutral by a partly filled outer plane, and ends, before relaxing and in 2 cells of its face, in O₃, Te₂ at 1.1 Å, O₆ at 2.2 Å", "Ti₃Al ends, before relaxing and in one cell of its face, in Ti₃Al, Ti₃Al at 2.3 Å"], "other_endings": [], "bonding": "shortest distance across 1.63 Å (Ti–O, the film's atom first); contacts within 1.17 times their covalent radii and 0.7 Å of both atoms' shortest: Ti–O 23.0 per nm² at 1.63–1.97 Å, Al–O 3.6 per nm² at 1.80–1.86 Å, Al–Te 1.2 per nm² at 2.67 Å", "structure": {"cell_A": [[-4.883, 8.458, 0.0], [-4.883, -8.458, 0.0], [0.0, 0.0, 44.8]], "symbols": "O O O Te Te O O O O O O Te Te O O O O O O Te Te O O O O O O Te Te O O O O O O Te Te O O O O O O Te Te O O O O O O Te Te O O O O O O Te Te O O O O O O Te Te O O O O O O Te Te O O O O O O Te Te O O O O O O Te Te O O O O O O Te Te O O O O O O Te Te O O O O O O Te Te O O O O O O Te Te O O O O O O Te Te O O O O O O Te Te O O O Ti Ti Ti Al Ti Ti Ti Al Ti Ti Ti Al Ti Ti Ti Al Ti Ti Ti Al Ti Ti Ti Al Ti Ti Ti Al Ti Ti Ti Al Ti Ti Ti Al Ti Ti Ti Al Ti Ti Ti Al Ti Ti Ti Al Ti Ti Ti Al Ti Ti Ti Al Ti Ti Ti Al", "substrate_atoms": 144, "positions_from_the_learned_potential_A": [[-0.73, 0.32, 7.18], [-4.53, -7.33, 6.99], [-5.44, -2.26, 6.62], [-4.75, -2.86, 8.17], [-7.47, 1.42, 8.15], [-5.72, -1.55, 9.24], [-8.05, -0.12, 9.1], [-5.76, 1.49, 9.17], [-0.87, -1.47, 9.28], [-3.13, -0.13, 9.02], [-3.25, -2.72, 9.35], [-7.31, -1.47, 10.33], [-2.43, -1.38, 10.42], [-6.47, 2.91, 11.42], [-4.15, 1.36, 11.42], [-6.47, -0.1, 11.41], [-4.03, -1.31, 11.44], [-1.7, -2.81, 11.46], [-1.59, -0.03, 11.45], [-7.31, 4.23, 12.57], [-4.9, -0.0, 12.56], [-3.32, -2.93, 13.65], [-5.57, -1.41, 13.65], [-3.32, 0.11, 13.65], [-5.76, 1.3, 13.65], [-8.01, 2.82, 13.65], [-8.2, 0.11, 13.65], [-4.88, -2.82, 14.74], [-7.32, 1.41, 14.74], [-4.01, 1.52, 15.82], [-1.76, 0.0, 15.82], [-4.01, -1.52, 15.82], [-1.56, -2.71, 15.82], [-6.64, 0.0, 15.82], [-6.45, 2.71, 15.82], [-7.32, -1.41, 16.91], [-2.44, -1.41, 16.91], [-8.2, -0.11, 18.0], [-3.13, -2.82, 18.0], [-0.88, -1.3, 18.0], [-3.32, -0.11, 18.0], [-5.57, 1.41, 18.0], [-5.76, -1.3, 18.0], [-2.44, -4.23, 19.09], [-4.88, 0.0, 19.09], [-1.56, 0.11, 20.17], [-6.64, 2.82, 20.17], [-8.89, 1.3, 20.17], [-6.45, 0.11, 20.17], [-4.2, -1.41, 20.17], [-4.01, 1.3, 20.17], [-4.88, -2.82, 21.24], [-7.33, 1.4, 21.23], [-5.71, -1.48, 22.42], [-8.08, 0.02, 22.41], [-5.75, 1.44, 22.41], [-5.7, 6.96, 22.44], [-3.17, 0.03, 22.43], [-3.32, -2.77, 22.44], [-7.34, -1.42, 23.42], [-2.44, -1.41, 23.46], [-6.39, 2.82, 24.7], [-4.09, 1.52, 24.6], [-6.56, -0.07, 24.65], [-4.01, -1.34, 24.73], [-1.71, -2.75, 24.78], [-1.65, -0.08, 24.77], [-7.3, 4.19, 25.68], [-4.91, 0.1, 25.54], [-4.79, -1.51, 27.84], [-3.24, 1.39, 27.8], [-7.39, 0.06, 27.71], [-3.17, -3.91, 7.18], [-2.09, -3.1, 6.99], [-3.0, 1.97, 6.62], [-2.31, 1.37, 8.17], [-5.03, 5.65, 8.15], [-3.27, 2.68, 9.24], [-5.61, 4.11, 9.1], [-3.31, 5.72, 9.17], [-3.31, -5.7, 9.28], [-5.57, -4.36, 9.02], [-5.7, -6.95, 9.35], [-4.87, 2.76, 10.33], [-4.87, -5.61, 10.42], [-8.91, -1.32, 11.42], [-6.59, -2.87, 11.42], [-4.03, 4.13, 11.41], [-6.47, -5.54, 11.44], [-4.14, -7.04, 11.46], [-4.03, -4.25, 11.45], [-9.75, -0.0, 12.57], [-2.46, 4.23, 12.56], [-0.88, 1.3, 13.65], [-3.13, 2.82, 13.65], [-5.76, -4.12, 13.65], [-3.32, 5.53, 13.65], [-5.57, 7.05, 13.65], [-5.76, 4.34, 13.65], [-2.44, 1.41, 14.74], [-4.88, 5.64, 14.74], [-6.45, -2.71, 15.82], [-4.2, -4.23, 15.82], [-1.56, 2.71, 15.82], [-4.01, -6.94, 15.82], [-4.2, 4.23, 15.82], [-4.01, 6.94, 15.82], [-4.88, 2.82, 16.91], [-4.88, -5.64, 16.91], [-5.76, 4.12, 18.0], [-5.57, -7.05, 18.0], [-3.32, -5.53, 18.0], [-5.76, -4.34, 18.0], [-8.01, -2.82, 18.0], [-3.32, 2.93, 18.0], [-0.0, 0.0, 19.09], [-2.44, 4.23, 19.09], [-4.01, -4.12, 20.17], [-4.2, 7.05, 20.17], [-6.45, 5.53, 20.17], [-4.01, 4.34, 20.17], [-1.76, 2.82, 20.17], [-6.45, -2.93, 20.17], [-2.44, 1.41, 21.24], [-4.89, 5.64, 21.23], [-3.28, 2.77, 22.37], [-5.68, 4.26, 22.39], [-3.31, 5.67, 22.4], [-8.12, 2.75, 22.43], [-5.61, -4.2, 22.44], [-0.85, 1.46, 22.41], [-4.9, 2.84, 23.37], [-4.86, -5.65, 23.44], [-8.86, -1.41, 24.73], [-6.59, -2.77, 24.71], [-4.11, 4.2, 24.56], [-6.43, -5.65, 24.63], [-4.11, -6.99, 24.73], [-4.09, -4.35, 24.8], [-9.74, -0.01, 25.65], [-2.49, 4.18, 25.53], [-5.72, -5.35, 27.75], [-7.27, -2.87, 27.82], [-4.88, 4.23, 27.74], [-8.88, -0.09, 38.08], [-6.57, -1.42, 38.08], [-3.99, 5.7, 38.08], [-6.48, 1.4, 38.18], [-5.68, 0.01, 35.83], [-8.08, 1.4, 35.83], [-5.67, 2.79, 35.83], [-8.11, -1.42, 35.77], [-8.9, -0.03, 33.47], [-6.51, -1.42, 33.47], [-4.03, 5.66, 33.47], [-6.48, 1.4, 33.47], [-5.68, 0.02, 31.11], [-8.1, 1.4, 31.16], [-5.7, 2.79, 31.11], [-8.11, -1.43, 31.07], [-8.95, 0.03, 28.83], [-6.52, -1.33, 28.69], [-4.05, 5.61, 28.8], [-6.58, 1.44, 28.8], [-3.99, 2.73, 38.08], [-1.68, 1.4, 38.08], [-3.99, 0.06, 38.08], [-6.48, -4.24, 38.18], [-5.68, -5.63, 35.83], [-3.2, 4.22, 35.83], [-5.67, -2.85, 35.83], [-3.22, 1.4, 35.77], [-4.02, 2.79, 33.47], [-1.63, 1.4, 33.47], [-4.03, 0.02, 33.47], [-6.48, -4.24, 33.47], [-5.65, -5.64, 31.21], [-3.23, 4.18, 31.11], [-5.66, -2.83, 31.16], [-3.24, 1.4, 31.14], [-4.22, 2.77, 28.73], [-1.57, 1.57, 28.74], [-4.0, -0.05, 28.84], [-6.53, -4.15, 28.93], [-3.99, -2.91, 38.08], [-6.57, 4.22, 38.08], [-3.99, -5.58, 38.08], [-1.6, -1.42, 38.18], [-5.68, 5.65, 35.83], [-3.2, -1.42, 35.83], [-0.79, -0.03, 35.83], [-3.22, -4.24, 35.77], [-4.02, -2.85, 33.47], [-6.51, 4.22, 33.47], [-4.03, -5.62, 33.47], [-1.6, -1.42, 33.47], [-5.7, 5.64, 31.13], [-3.2, -1.4, 31.17], [-0.81, -0.01, 31.16], [-3.21, -4.24, 31.16], [-3.93, -2.78, 28.97], [-6.58, 4.19, 28.73], [-4.15, -5.53, 28.86], [-1.55, -1.38, 28.9]], "relaxed_positions_A": [[-0.73, 0.32, 7.18], [-4.53, -7.33, 6.99], [-5.44, -2.26, 6.62], [-4.75, -2.86, 8.17], [-7.47, 1.42, 8.15], [-5.72, -1.55, 9.24], [-8.05, -0.12, 9.1], [-5.76, 1.49, 9.17], [-0.87, -1.47, 9.28], [-3.13, -0.13, 9.02], [-3.25, -2.72, 9.35], [-7.31, -1.47, 10.33], [-2.43, -1.38, 10.42], [-6.47, 2.91, 11.42], [-4.15, 1.36, 11.42], [-6.47, -0.1, 11.41], [-4.03, -1.31, 11.44], [-1.7, -2.81, 11.46], [-1.59, -0.03, 11.45], [-7.31, 4.23, 12.57], [-4.9, -0.0, 12.56], [-3.32, -2.93, 13.65], [-5.57, -1.41, 13.65], [-3.32, 0.11, 13.65], [-5.76, 1.3, 13.65], [-8.01, 2.82, 13.65], [-8.2, 0.11, 13.65], [-4.88, -2.82, 14.74], [-7.32, 1.41, 14.74], [-4.01, 1.52, 15.82], [-1.76, 0.0, 15.82], [-4.01, -1.52, 15.82], [-1.56, -2.71, 15.82], [-6.64, 0.0, 15.82], [-6.45, 2.71, 15.82], [-7.32, -1.41, 16.91], [-2.44, -1.41, 16.91], [-8.2, -0.11, 18.0], [-3.13, -2.82, 18.0], [-0.88, -1.3, 18.0], [-3.32, -0.11, 18.0], [-5.57, 1.41, 18.0], [-5.76, -1.3, 18.0], [-2.44, -4.23, 19.09], [-4.88, 0.0, 19.09], [-1.56, 0.11, 20.17], [-6.64, 2.82, 20.17], [-8.89, 1.3, 20.17], [-6.45, 0.11, 20.17], [-4.2, -1.41, 20.17], [-4.01, 1.3, 20.17], [-4.9, -2.79, 21.29], [-7.31, 1.39, 21.26], [-5.78, -1.52, 22.41], [-8.07, 0.02, 22.34], [-5.73, 1.45, 22.26], [-5.72, 7.01, 22.24], [-3.11, 0.02, 22.46], [-3.35, -2.73, 22.45], [-7.45, -1.39, 23.5], [-2.35, -1.44, 23.45], [-6.64, 2.27, 26.16], [-4.04, 1.36, 24.77], [-6.47, -0.02, 24.49], [-3.92, -1.37, 24.92], [-3.3, -4.52, 28.56], [-1.52, 1.21, 26.28], [-8.44, 2.33, 26.06], [-4.95, -0.01, 25.62], [-4.73, -1.63, 28.48], [-3.43, 1.11, 28.38], [-7.22, 0.01, 28.41], [-3.17, -3.91, 7.18], [-2.09, -3.1, 6.99], [-3.0, 1.97, 6.62], [-2.31, 1.37, 8.17], [-5.03, 5.65, 8.15], [-3.27, 2.68, 9.24], [-5.61, 4.11, 9.1], [-3.31, 5.72, 9.17], [-3.31, -5.7, 9.28], [-5.57, -4.36, 9.02], [-5.7, -6.95, 9.35], [-4.87, 2.76, 10.33], [-4.87, -5.61, 10.42], [-8.91, -1.32, 11.42], [-6.59, -2.87, 11.42], [-4.03, 4.13, 11.41], [-6.47, -5.54, 11.44], [-4.14, -7.04, 11.46], [-4.03, -4.25, 11.45], [-9.75, -0.0, 12.57], [-2.46, 4.23, 12.56], [-0.88, 1.3, 13.65], [-3.13, 2.82, 13.65], [-5.76, -4.12, 13.65], [-3.32, 5.53, 13.65], [-5.57, 7.05, 13.65], [-5.76, 4.34, 13.65], [-2.44, 1.41, 14.74], [-4.88, 5.64, 14.74], [-6.45, -2.71, 15.82], [-4.2, -4.23, 15.82], [-1.56, 2.71, 15.82], [-4.01, -6.94, 15.82], [-4.2, 4.23, 15.82], [-4.01, 6.94, 15.82], [-4.88, 2.82, 16.91], [-4.88, -5.64, 16.91], [-5.76, 4.12, 18.0], [-5.57, -7.05, 18.0], [-3.32, -5.53, 18.0], [-5.76, -4.34, 18.0], [-8.01, -2.82, 18.0], [-3.32, 2.93, 18.0], [0.0, 0.0, 19.09], [-2.44, 4.23, 19.09], [-4.01, -4.12, 20.17], [-4.2, 7.05, 20.17], [-6.45, 5.53, 20.17], [-4.01, 4.34, 20.17], [-1.76, 2.82, 20.17], [-6.45, -2.93, 20.17], [-2.47, 1.42, 21.29], [-4.86, 5.65, 21.27], [-3.38, 2.69, 22.42], [-5.57, 4.36, 22.43], [-3.26, 5.71, 22.33], [-8.11, 2.75, 22.38], [-5.54, -4.22, 22.4], [-0.85, 1.47, 22.36], [-5.0, 2.79, 23.52], [-4.83, -5.66, 23.38], [-8.83, -1.39, 24.67], [-6.45, -2.7, 24.67], [-3.97, 4.16, 24.89], [-6.44, -5.53, 24.4], [-4.17, -7.11, 24.52], [-3.92, -4.62, 24.84], [-10.26, -1.52, 27.27], [-2.28, 4.25, 25.55], [-6.03, -5.65, 28.6], [-7.23, -3.09, 28.45], [-4.8, 3.89, 28.47], [-8.89, -0.3, 38.77], [-6.58, -1.63, 38.78], [-4.01, 5.49, 38.77], [-6.49, 1.18, 38.88], [-5.69, -0.2, 36.52], [-8.1, 1.19, 36.52], [-5.69, 2.57, 36.52], [-8.12, -1.63, 36.47], [-8.91, -0.25, 34.17], [-6.52, -1.64, 34.16], [-4.04, 5.44, 34.17], [-6.49, 1.19, 34.17], [-5.63, -0.22, 31.84], [-8.12, 1.22, 31.83], [-5.66, 2.57, 31.84], [-8.1, -1.62, 31.7], [-8.88, -0.13, 29.34], [-6.49, -1.54, 29.27], [-4.06, 5.47, 29.38], [-6.51, 1.18, 29.67], [-4.0, 2.52, 38.77], [-1.7, 1.18, 38.78], [-4.01, -0.15, 38.77], [-6.49, -4.46, 38.88], [-5.69, -5.84, 36.52], [-3.21, 4.01, 36.52], [-5.69, -3.06, 36.52], [-3.23, 1.19, 36.47], [-4.03, 2.57, 34.17], [-1.64, 1.18, 34.16], [-4.04, -0.19, 34.17], [-6.49, -4.45, 34.17], [-5.7, -5.84, 31.94], [-3.26, 3.99, 31.85], [-5.64, -3.07, 31.83], [-3.23, 1.19, 31.88], [-4.0, 2.55, 29.48], [-1.56, 1.03, 27.9], [-3.92, -0.28, 29.55], [-6.59, -4.31, 29.65], [-4.0, -3.12, 38.77], [-6.58, 4.0, 38.78], [-4.01, -5.79, 38.77], [-1.61, -1.64, 38.88], [-5.69, 5.43, 36.52], [-3.21, -1.63, 36.52], [-0.8, -0.24, 36.52], [-3.23, -4.45, 36.47], [-4.03, -3.07, 34.17], [-6.52, 4.0, 34.16], [-4.04, -5.83, 34.17], [-1.61, -1.63, 34.17], [-5.69, 5.4, 31.84], [-3.2, -1.66, 31.89], [-0.79, -0.22, 31.83], [-3.22, -4.48, 31.86], [-4.01, -3.02, 29.51], [-6.45, 3.92, 29.35], [-4.33, -5.9, 29.46], [-1.59, -1.69, 29.7]], "largest_force_eV_per_A": 0.035}, "notes_on_the_results": {"warnings": ["The slab of TeO₃ carries a field, by which its levels are put 0.58 eV higher at the interface than in its middle. The values are less sure for that.", "Alone, the slab of TeO₃ has states deep in its gap, as a face that isn't fully reconstructed does. Its bare levels, the dipole and the work may therefore be far from a real surface's, and so may the line-up where the crystals hardly bond.", "The joined cell has rearranged, moving an atom of O in TeO₃ by 4.6 Å and an atom of Ti in Ti₃Al by 1.6 Å, and another search could end elsewhere.", "The crystals have begun to react or mix, and the values include that. These atoms have lost at least half of their shortest bonds to their own crystal, and are bonded to the other: 5 O of TeO₃ (from Te to Ti), 3 O of TeO₃ (from Te to Al) and 1 Te of TeO₃ (from O to Al).", "Alone, the slab of TeO₃ has rearranged, moving an atom of O by 1.9 Å. Its bare levels are that slab's, and the work is measured against it."]}, "run_times": ["structure search with the learned potential PET-MAD and D3 (204 atoms): 1,013 s on 16 vCPUs (AMD EPYC).", "r²SCAN+rVV10 potentials and edges of a bulk crystal in our DFT code (8 atoms): 7 s on 16 vCPUs (Intel Xeon).", "HSE06 band edges of a bulk crystal in our DFT code (8 atoms): 11 s on 16 vCPUs (AMD EPYC).", "r²SCAN+rVV10 relaxation of a slab in our DFT code, 3 runs (60 to 204 atoms): 56 to 1,850 s each on 16 vCPUs (AMD EPYC, Intel Xeon).", "r²SCAN+rVV10 single point of a slab in our DFT code, 3 runs (60 to 204 atoms): 79 to 494 s each on 16 vCPUs (AMD EPYC, Intel Xeon)."]}